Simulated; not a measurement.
{"formula": "Rb3Tl3As2", "space_group": "Cmcm", "property": "Bader charges", "method": {"name": "r²SCAN+rVV10, with Bader's analysis of the density", "program": "our DFT code", "known_error": "In our tests on over 100 crystals, our DFT code's and VASP's mean charges of an element differed by 0.01 e in the median, and by about 0.3 e at most, in perchlorates, where our DFT code's match a calculation with all the electrons."}, "notes": ["Sites are numbered by element in the order of the structure's list, and are given only where an element's atoms differ by 0.05 e or more.", "A Bader charge is not an oxidation state: in a salt it's usually smaller, and in an alloy it also counts how the atoms share the space.", "Our own script averages the atoms' charges, and gives any maximum of the density on a bond between two like atoms of a non-metal or metalloid to those atoms.", "Electrons between the atoms, as in an electride, count as an atom's unless the density has a maximum there.", "The values leave out spin–orbit coupling."], "structure": {"cell": {"a": 4.829, "b": 13.243, "c": 17.05}, "sites": [["Rb", "4c", 0, 0.1411, 0.25], ["Rb", "8f", 0, 0.443, 0.1023], ["Tl", "4c", 0, 0.8583, 0.25], ["Tl", "8f", 0, 0.1495, 0.0349], ["As", "8f", 0, 0.2689, 0.6155]], "relaxed_in": "r²SCAN+rVV10", "starting_structure": "a guess, made by putting other elements into another crystal's structure, and relaxing or resizing it with learned potentials"}, "values": {"mean_charges_e": {"Rb": 0.72, "Tl": -0.04, "As": -1.02}, "charges_of_unlike_sites_e": {"Tl1": -0.21, "Tl2": 0.04}, "mean_basin_volumes_Å3": {"Rb": 29.3, "Tl": 37.5, "As": 36.2}}, "ground_state": {"method": "r²SCAN+rVV10", "program": "our DFT code", "energy_above_hull_meV_per_atom": 0, "magnetic_order": "none"}, "notes_on_the_results": {"notes": ["The remaining notes are on the crystal's structure and ground state.", "Spin–orbit coupling takes the ground state's density of states at the Fermi level from 0.25 to 0.31 per eV per atom."]}, "run_times": {"this_property": ["Our DFT code, r²SCAN+rVV10 single point with Bader charges (16 atoms, 160 k-points): 27 s on 16 vCPUs (Intel Xeon)."]}}